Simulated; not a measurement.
{"formula": "Gd11Y5O24", "space_group": "C2", "property": "effective masses", "method": {"name": "r²SCAN without spin–orbit coupling or phonons, as the bare bands' conductivity masses, averaged over each edge's carriers at 300 K", "program": "The DFT code and BoltzTraP2 26.3.1", "known_error": "We have no test on magnets or on bands as narrow as its holes', whose masses depend strongly on the functional, and whose real carriers often hop as small polarons."}, "notes": ["A carrier's mass is the harmonic mean over directions.", "The distance to the next band is the least at one k-point, among the states within 0.1 eV of the edge.", "A density-of-states mass is that of one band with both spins which would hold as many carriers.", "Spin–orbit coupling on its heavy atoms can change the masses markedly.", "The moments are held in their order, which a real crystal may have lost at 300 K. Another order, even of nearly the same energy, can halve or double a heavy mass.", "Coordinates of k are in the reciprocal axes of the conventional cell.", "The remaining notes are on the crystal's structure and ground state.", "The gap in r²SCAN is typically 20 to 30% too narrow, by our tests.", "r²SCAN can choose the wrong magnetic order, or give one to a crystal that really has none."], "structure": {"cell": {"a": 15.182, "b": 10.738, "c": 10.741, "beta": 134.95}, "sites": [["Gd", "2a", 0, -0.0003, 0], ["Gd", "2a", 0, 0.5, 0], ["Gd", "2b", 0, 0.4355, 0.5], ["Gd", "4c", 0.2173, 0.9673, 0.4679], ["Gd", "4c", 0.2181, 0.4677, 0.9682], ["Gd", "4c", 0.2495, 0.217, 0.7171], ["Gd", "4c", 0.2498, 0.7182, 0.7816], ["Y", "2b", 0, 0.9346, 0.5], ["Y", "4c", 0.0005, 0.217, 0.7499], ["Y", "4c", -0.0002, 0.7181, 0.2502], ["O", "4c", 0.0962, 0.0871, 0.4871], ["O", "4c", 0.0976, 0.3463, 0.9868], ["O", "4c", 0.0978, 0.5892, 0.7084], ["O", "4c", 0.0978, 0.8463, 0.2086], ["O", "4c", 0.1279, 0.8588, 0.7786], ["O", "4c", 0.1288, 0.0783, 0.9769], ["O", "4c", 0.1287, 0.3563, 0.4761], ["O", "4c", 0.1288, 0.5782, 0.2814], ["O", "4c", 0.1375, 0.816, 0.5175], ["O", "4c", 0.1394, 0.6204, 0.0179], ["O", "4c", 0.1396, 0.1202, 0.2616], ["O", "4c", 0.1396, 0.3155, 0.7608]], "relaxed_in": "r²SCAN", "starting_structure": "a guess, made by putting other elements into another crystal's structure, and relaxing or resizing it with learned potentials"}, "values": {"electron_mass_mₑ": 0.66, "electron_density_of_states_mass_mₑ": 0.53, "effective_density_of_conduction_states_at_300_K_per_cm3": 9.7e+18, "conduction_bottom_at": "Γ", "distance_to_the_next_conduction_band_of_its_spin_eV": 0.48, "distance_to_the_conduction_bottom_of_the_other_spin_eV": 0.02, "hole_mass_mₑ": 8.1, "hole_masses_by_direction_mₑ": {"at 12° from a": 7.1, "at 12° from the normal to the ab plane": 7.7, "along b": 9.8}, "hole_density_of_states_mass_mₑ": 9.1, "effective_density_of_valence_states_at_300_K_per_cm3": 6.9e+20, "valence_top_at": "near k = (0, 0.42, 0)", "distance_to_the_next_valence_band_of_its_spin_eV": 0.0, "distance_to_the_valence_top_of_the_other_spin_eV": 0.02}, "ground_state": {"method": "r²SCAN", "program": "dft", "energy_above_hull_meV_per_atom": 0, "magnetic_order": "ferrimagnetic"}, "run_times": {"this_property": ["r²SCAN single point with band energies, 10 runs (40 atoms, 72 k-points, spin-polarised): from 76 s (bands at 1 k-point) to 7.3 min (bands at 160 k-points) on 16 vCPUs (AMD EPYC), summing to 48 min.", "BoltzTraP2, band interpolation and Boltzmann transport (40 atoms, 36 bands, 496 irreducible k-points): 12 s on 4 vCPUs (Intel Xeon).", "Together these used 13 vCPU-hours."]}}